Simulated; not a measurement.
{"formula": "La10Ga3As3", "space_group": "P-62m", "property": "magnetic ordering temperature, exchange couplings and magnons", "method": {"name": "r²SCAN linear response, with a classical Monte Carlo", "program": "The DFT code and UppASD 6.0.2"}, "notes": ["The spins are turned slightly, with all the electrons free to relax, and the energy is mapped on E = −Σ J e·e over pairs of unit vectors, so a positive J favours parallel spins.", "The response is on a k-mesh of 288 points, with 172 empty bands and a smearing of 0.1 eV.", "The model leaves out anisotropy, which can hold a collinear order against a small gain.", "The Curie–Weiss temperature is much rougher than an ordering temperature, and can have the wrong sign where couplings compete.", "A coupling's neighbours are the number of such pairs that an atom of its first site has, on average.", "An element's sites are numbered as they come in the structure."], "caution": "Some of these results are doubtful; see the notes after them.", "values": {"curie_temperature_K": null, "mean_field_temperature_K": null, "curie_weiss_temperature_K": 15, "model_keeps_the_order": false, "magnon_bandwidth_meV": null, "mean_spins_with_what_they_induce_μB": {"La2": 0.25}, "chief_couplings": [{"pair": "La2–La2", "distance_Å": 3.87, "neighbours": 2, "J_meV": 1.58}, {"pair": "La2–La2", "distance_Å": 6.02, "neighbours": 4, "J_meV": 0.16}, {"pair": "La2–La2", "distance_Å": 6.8, "neighbours": 2, "J_meV": 0.2}, {"pair": "La2–La2", "distance_Å": 7.83, "neighbours": 4, "J_meV": 0.16}, {"pair": "La2–La2", "distance_Å": 9.06, "neighbours": 2, "J_meV": -0.17}, {"pair": "La2–La2", "distance_Å": 9.06, "neighbours": 4, "J_meV": -0.03}, {"pair": "La2–La2", "distance_Å": 9.85, "neighbours": 4, "J_meV": -0.17}]}, "structure": {"cell": {"a": 9.058, "c": 6.8}, "sites": [["La", "3f", 0.2531, 0, 0], ["La", "3g", 0.7531, 0, 0.5], ["La", "4h", "1/3", "2/3", 0.2666], ["Ga", "3f", 0.6087, 0, 0], ["As", "3g", 0.3831, 0, 0.5]], "relaxed_in": "r²SCAN", "starting_structure": "a guess, made by putting other elements into a known structure and scaling its cell"}, "ground_state": {"method": "r²SCAN", "program": "dft", "energy_above_hull_meV_per_atom": 86, "magnetic_order": "ferromagnetic", "kind_of_order_is_decided_in_this_method": false}, "notes_on_the_results": {"notes": ["No d or f shell in it has a moment of over 0.25 μB, so the model takes the atoms with the largest moments for its spins. Such moments needn't act as rigid spins, so its temperatures may be far off.", "In this calculation it is a metal.", "All of one atom's couplings add up to: La2 +3.76 meV. The model fades them out between 7 and 14 Å, and each sum is of the faded ones, though the chief couplings are given whole.", "Cooled in UppASD, the model ends in a spiral with a period of about 14 Å, 0.31 meV per spin below this order. That gain is 14.3% of the cooled state's energy. In that state the La2–La2 pairs at 6.02 Å that are parallel in this order have a mean cosine of −0.50, and the La2–La2 pairs at 9.85 Å that are parallel in this order have a mean cosine of −0.50.", "In a classical Monte Carlo (UppASD) the cooled state orders at 5.7 K, against 17 K in mean field. Since that state isn't the collinear order that was calculated, neither of its temperatures is given as a value. Couplings from small turns may not hold so far from the calculated order, so they suggest only that turning some spins would lower it. Moments this small change their size as they turn, which the model leaves out, so the temperatures may be wrong by a factor of two or more.", "The remaining notes are on the crystal's structure and ground state.", "The magnetic order is undecided, since the lowest states are too close to rank with confidence. DFT often gives a metal weak moments that the real one lacks, so this one's may not be real."]}, "run_times": {"this_property": ["r²SCAN single point (16 atoms, 36 k-points, spin-polarised, light settings): 65 s on 4 vCPUs (Intel Xeon).", "r²SCAN single point with exchange couplings (16 atoms, 288 k-points, spin-polarised): 73 min on 16 vCPUs (Intel Xeon).", "UppASD, classical Heisenberg Monte Carlo temperature scan with the model's ground state (3 spins and 93 couplings per cell, supercells of some thousands of spins): 65 s on 16 vCPUs (AMD EPYC).", "Together these used 20 vCPU-hours."]}}